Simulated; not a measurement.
{"formula": "Ca2PdF6", "space_group": "Cmce", "property": "lattice thermal conductivity", "of": {"temperature_K": 300}, "method": {"name": "the phonons' Boltzmann equation with three-phonon, four-phonon and isotope scattering, and wave-like tunnelling between branches, on forces from r²SCAN", "program": "The DFT code, phono3py 4.13 and FourPhonon 1.3, with our own scripts for the force constants", "known_error": "In our test of r²SCAN near 300 K on 44 crystals that are bonded in three dimensions, it lay typically 13% above single crystals' measured values and 50% above polycrystals', and one in ten was off by a factor of 2."}, "notes": ["The crystal is taken as perfectly ordered, and any mixing of its elements on one kind of site, as in a solid solution, would usually lower the conductivity, and greatly if their masses differ widely.", "The conductivity is a mean over directions, for the perfect lattice as it is at 0 K, whether or not that survives to this temperature.", "The force constants were fitted to the forces in 78 randomly displaced supercells, with Born charges found by perturbation theory with r²SCAN.", "The strongest bonds set the cubic forces' share, which says little of a loosely held atom.", "The carriers' medians are weighted by the heat that each mode carries, and that of the free path needn't be the product of the other two. These medians follow whichever modes still carry the heat, so more scattering can raise them.", "Branches are counted from the lowest at each wavevector.", "The phonons' mesh has 486 wavevectors, and a listed mode's share of the heat is that of all its equivalent wavevectors together. The modes nearest Γ also stand for the longer waves that the mesh misses, so their shares, and those of the lowest frequencies, depend on the mesh.", "Tunnelling between branches is in the conductivity, and is left out of the shares of the heat and of the medians.", "An element's sites are numbered in the order in which the structure lists them.", "Wavevectors q are in the reciprocal axes of the conventional cell.", "The remaining notes are on the crystal's structure and ground state.", "In our tests on compounds of Rh, Ir, Pd, Pt or Au with oxygen or a halogen, the gap in r²SCAN was typically 30 to 50% narrower than HSE06's, which may itself be too wide."], "values": {"conductivity_W_per_m_K": 4.0, "conductivity_by_axis_W_per_m_K": {"a": 3.5, "b": 4.2, "c": 4.1}, "isotopically_pure_conductivity_W_per_m_K": 4.0, "conductivity_in_100_nm_grains_W_per_m_K": 3.1, "conductivity_by_axis_within_one_100_nm_grain_W_per_m_K": {"a": 2.4, "b": 3.4, "c": 3.3}, "frequency_below_which_heat_is_carried_in_100_nm_grains_cm-1": {"50%": 78, "90%": 227}, "percent_of_heat_by_the_lowest_three_branches_in_100_nm_grains": 62, "lattice_thermal_diffusivity_mm2_per_s": 1.5, "isochoric_heat_capacity_MJ_per_m3_K": 2.66, "heat_carriers": {"median_free_path_nm": 21, "median_speed_km_per_s": 2.7, "median_lifetime_ps": 6.8, "percent_of_heat_capacity_that_carries_half_the_heat": 0.93}, "frequency_below_which_heat_is_carried_cm-1": {"50%": 62, "90%": 205}, "percent_of_heat_by_frequency_cm-1": {"0 to 50": 38, "50 to 100": 36, "100 to 150": 8, "150 to 200": 8, "200 to 250": 5, "250 to 300": 3, "over 300": 3}, "percent_of_heat_by_branch": {"1": 22, "2": 27, "3": 22, "4": 3, "5": 3, "6": 1, "7 to 54": 23}, "modes_that_carry_the_most_heat": [{"branch": 3, "at": "q = (1/3, 0, 0)", "equivalent_wavevectors": 2, "frequency_cm-1": 44, "speed_km_per_s": 6.2, "lifetime_ps": 28, "percent_of_heat": 4.2}, {"branch": 2, "at": "q = (1/3, 1/9, 0)", "equivalent_wavevectors": 4, "frequency_cm-1": 31, "speed_km_per_s": 3.1, "lifetime_ps": 44, "percent_of_heat": 2.7}, {"branch": 2, "at": "q = (1/3, 0, 1/9)", "equivalent_wavevectors": 4, "frequency_cm-1": 30, "speed_km_per_s": 3.1, "lifetime_ps": 44, "percent_of_heat": 2.6}, {"branch": 2, "at": "q = (1/3, 1/9, 1/9)", "equivalent_wavevectors": 8, "frequency_cm-1": 38, "speed_km_per_s": 3.1, "lifetime_ps": 24, "percent_of_heat": 2.6}, {"branch": 3, "at": "q = (0, 1/9, 0)", "equivalent_wavevectors": 2, "frequency_cm-1": 36, "speed_km_per_s": 5.2, "lifetime_ps": 25, "percent_of_heat": 2.4}, {"branch": 3, "at": "q = (0, 0, 1/9)", "equivalent_wavevectors": 2, "frequency_cm-1": 36, "speed_km_per_s": 5.1, "lifetime_ps": 23, "percent_of_heat": 2.3}, {"branch": 1, "at": "q = (0, 1/9, 1/9)", "equivalent_wavevectors": 4, "frequency_cm-1": 27, "speed_km_per_s": 2.7, "lifetime_ps": 45, "percent_of_heat": 2.2}, {"branch": 3, "at": "q = (1/3, 0, 1/9)", "equivalent_wavevectors": 4, "frequency_cm-1": 55, "speed_km_per_s": 5.4, "lifetime_ps": 9.7, "percent_of_heat": 1.9}], "heat_capacity_weighted_anharmonic_linewidth_percent_of_frequency": 2.9, "cubic_forces_at_classical_thermal_displacements_percent_of_harmonic": 20, "four_phonon_percent_of_heat_carrying_phonons_scattering": 6, "tunnelling_percent_of_conductivity": 13}, "structure": {"cell": {"a": 16.101, "b": 5.49, "c": 5.481}, "sites": [["Ca", "8d", 0.3332, 0, 0], ["Pd", "4a", 0, 0, 0], ["F", "8e", 0.25, 0.2357, 0.25], ["F", "16g", 0.0902, 0.1743, 0.8245]], "relaxed_in": "r²SCAN", "starting_structure": "a guess, made by putting other elements into another crystal's structure, and relaxing or resizing it with learned potentials"}, "ground_state": {"method": "r²SCAN", "program": "dft", "energy_above_hull_meV_per_atom": 10, "magnetic_order": "none"}, "notes_on_the_results": {"notes": ["The conductivity would be 6% higher without four-phonon scattering, and 1% lower in the relaxation-time approximation.", "Our own correction for the longest sound waves, which phono3py's mesh samples poorly, gives 12% of the conductivity.", "The grains' walls are taken to scatter every phonon. The conductivity in grains includes 0.50 W/(m K) of tunnelling, which was calculated again with the walls' scattering added to the modes' widths. The values by axis within one grain include tunnelling.", "Tunnelling isn't calculated again for the mean values without four-phonon scattering and with one isotope of each element, but is held at 0.50 W/(m K).", "By the fitted force constants, the lowest optical mode at Γ is 102 cm⁻¹, with 84% of its kinetic energy on F (82% on F2) and 16% on Ca; and the lowest mode of the waves that double the cell, at the zone-boundary point q = (1, 0, 0), is 56 cm⁻¹, moving the atoms mostly along c, with 56% of its kinetic energy on Pd and 36% on F (36% on F2). A mode can be low because its atoms are heavy, so these shares needn't show which atom is held most loosely.", "A separate calculation of its harmonic spectrum, by frozen waves, found no imaginary mode at its own wavevectors."]}, "run_times": {"this_property": ["Drawing of randomly displaced supercells: 2 s on 4 vCPUs (Intel Xeon).", "r²SCAN single point, 80 runs: from 9 s (54 atoms, 18 k-points) to 36 s (90 atoms, 12 k-points) on 16 vCPUs (AMD EPYC), summing to 23 min.", "r²SCAN single point, 2 runs (54 atoms, 6 k-points): 21 to 23 s each on 4 vCPUs (AMD EPYC).", "r²SCAN DFPT permittivity and Born charges with their ground state (18 atoms, 75 k-points, further k-points of its own for the field's response): 16 s on 16 vCPUs (AMD EPYC).", "phono3py and FourPhonon, phonon Boltzmann transport with three-phonon scattering and randomly sampled four-phonon processes, after a fit of force constants to given forces (18 atoms, 486 three-phonon q-points): 7.8 min on 16 vCPUs (AMD EPYC).", "Together these used 8.3 vCPU-hours."]}}